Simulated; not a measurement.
{"formula": "Y3Ge", "space_group": "P4_2/n", "property": "orbital make-up of the electronic states", "method": {"name": "r²SCAN, with Löwdin's projections of the states", "program": "our DFT code", "known_error": "In our tests on 61 crystals, our DFT code and VASP agreed within 0.05 eV on a centre and 1 point on a share nine times in ten, but another choice of orbitals often changes a share by 10 to 60% of itself, and typically moves a centre by 0.1 eV, or by 0.3 for an early metal's d and 0.7 for a metal's p."}, "notes": ["Our DFT code projects the states on free atoms' orbitals, made orthogonal by Löwdin's method, and our own script averages over energy, so counts and shares are approximate.", "A shell's centre is the mean energy of the middle 80% of its filled states, over all its element's atoms, and its marks are the means around their 10% and 90% points. Its count includes its share of the bonds, so a formally empty shell has one too.", "Energies are from the Fermi level, and states are counted down to −17 eV. A shell may have gaps between its marks, so its centre is a mean and needn't be a level. Weight in a distant band can pull a mark far out, and the centre too.", "Densities of states are of both spins, and are converged to about 5%, except beside narrow peaks and in dips. Those at the Fermi level are averaged over about 0.1 eV, so beside a steep edge they take in its tail.", "The rest of the states lies in shells that aren't named, such as most elements' outer s, or in no orbital, as between the atoms. Most metals' empty p shells aren't projected on, so their neighbours' counts and shares take in part of that weight.", "The d shell of Y is wide enough to take in part of the neighbours' states, so its weight in the filled states and at the Fermi level can be too high.", "The remaining notes are on the crystal's structure and ground state.", "r²SCAN can give a metal moments that are too large, or that the real one lacks, and can choose the wrong order."], "structure": {"origin_choice": 2, "cell": {"a": 12.037, "c": 6.126}, "sites": [["Y", "8g", 0.0349, 0.5778, 0.2288], ["Y", "8g", 0.1126, 0.2155, 0.0226], ["Y", "8g", 0.1351, 0.6654, 0.7163], ["Ge", "8g", 0.0481, 0.2053, 0.5354]], "relaxed_in": "r²SCAN", "starting_structure": "a guess, made by putting other elements into another crystal's structure, and relaxing or resizing it with learned potentials"}, "values": {"filled_shells": {"Y 4d": {"electrons_per_atom": 2.0, "centre_eV": -1.37, "lower_mark_eV": -4.3, "upper_mark_eV": -0.3}, "Ge 4s": {"electrons_per_atom": 1.4, "centre_eV": -8.41, "lower_mark_eV": -8.8, "upper_mark_eV": -7.3}, "Ge 4p": {"electrons_per_atom": 3.3, "centre_eV": -2.24, "lower_mark_eV": -3.5, "upper_mark_eV": -1.0}}, "states_at_the_fermi_level_per_eV_per_atom": 0.78, "mean_states_per_eV_per_atom_in_ranges_from_the_fermi_level": {"−1.5 to 0 eV": 0.84, "−0.3 to 0 eV": 0.69, "0 to 0.3 eV": 0.87, "0 to 1.5 eV": 0.98}, "shares_at_the_fermi_level_percent": {"Y 4d": 86, "Ge 4p": 4, "the rest": 9}, "states_at_the_fermi_level_per_eV_per_atom_of_its_element": {"Y 4d": 0.89, "Ge 4s": 0.014, "Ge 4p": 0.14}}, "ground_state": {"method": "r²SCAN", "program": "our DFT code", "energy_above_hull_meV_per_atom": 46, "magnetic_order": "antiferromagnetic"}, "notes_on_the_results": {"notes": ["Within 1.5 eV of the Fermi level the density of states, per eV and atom and averaged over about 0.1 eV, is highest (1.25) at +0.55 eV. Within 1.5 eV of the Fermi level it is lowest (0.54) at the lower end of that range."]}, "run_times": {"this_property": ["Our DFT code, r²SCAN single point with density of states (64 atoms, 4×4×4 k-mesh, 7×7×7 k-mesh for the density of states, spin-polarised): 44 min on 16 vCPUs (Intel Xeon)."]}}